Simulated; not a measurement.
{"property": "ideal tensile strength", "host": "NiSi2", "host_structure": "fluorite-type", "load": "tension along [1 1 1]", "series": ["Ideal strengths of fluorite-type NiSi2", "The ideal strength of fluorite-type crystals in tension along [1 1 1]"], "definition": "The crystal is stretched along [1 1 1], which is z, with its atoms and the other five stresses relaxed. The x axis is along [1 -1 0]. The ideal strength is the first peak of the true stress against the engineering strain, along a path that keeps the cell's periodicity and the symmetry that the load leaves. It is an upper bound for a crystal with no defects, and real ones usually fail far below it.", "method": "r²SCAN, PBEsol and RPBE each relaxed the crystal and followed its own path, in VASP 6.6.1 (a patched build), in a cell of 3 atoms with 4,096 k-points and Methfessel–Paxton smearing of 0.2 eV. All values are from plane waves to 600 eV and the PAW datasets Ni_sv_GW and Si. Stresses were corrected for the basis's Pulay stress. An optimiser of ours relaxed whatever the load's symmetry leaves free, until what was left should change the stress by about 1% or 0.02 GPa, though a point, even the peak, can be some 6% high where the crystal is about to give way. The highest point was then nudged, within that symmetry, and relaxed again more tightly. A fall of under 2% or 0.12 GPa isn't counted as a peak. The peak is the highest calculated point, so its strain can be off by half a step, and its stress can be about 2% low. The runs had no spin, and at the highest stress a start from parallel moments found no lower state. r²SCAN's path was tested near its highest stress, and further back if it was unstable there. The test took the phonons by finite displacements (Phonopy), at the 8 wavevectors of a supercell of 24 atoms with 200 k-points, and long waves in every direction from the elastic constants under that stress. It misses instabilities at other wavevectors, and any that has healed by that strain. Wavevectors are in the conventional cell's reciprocal vectors. There is no spin–orbit coupling, zero-point motion or temperature.", "known_errors": "On the cases calculated so far, the main method missed its check against published measurements, most of them taken from abstracts or at second hand: the limit in tension should be at least the strength of the best whiskers, nanowires and sheets, and was 2.4 times that at the median of 31 axes. But it was over 10% below in 5, mostly fcc metals along [1 1 0], whose measurements are themselves doubtful. Over all, the order was right in 84% of the pairs whose measurements differ by over 30%. In a sample of cases, a finer k-mesh with less smearing moved most peaks by under 1%, but several metals' by up to 7%. Where a curve pauses, the mesh can also decide whether that pause counts as the first peak, and so change the value severalfold. Single points in a second code, our DFT code, on the same structures gave most peak stresses within 2%, and all over 1 GPa within 6%. A metal's first slope is less certain than its peak. ", "peak_stress_GPa": {"r2SCAN": 26.9, "PBEsol": 25.2, "RPBE": 21.9}, "agreement": "The methods span 5 GPa, or 20% of their mean size.", "strain_at_the_peak_percent": {"r2SCAN": 30.0, "PBEsol": 26.2, "RPBE": 28.6}, "how_the_path_ends": {"r2SCAN, PBEsol and RPBE": "The stress passes through a smooth peak."}, "earlier_instability": "In r²SCAN the path becomes unstable at about 27.2% strain and 26.5 GPa, which is 99% of its highest stress, by a soft phonon at q = (1, 0, 0). Beyond that the crystal would leave this path. It may fail there, or turn into a less symmetric form that carries more, which wasn't followed.", "peak_stress_over_modulus_under_this_load_r2SCAN": 0.106, "unstrained_crystal": {"space_group": "Fm-3m (225)", "conventional_cell_to_which_the_indices_refer": {"r2SCAN": {"a_ang": 5.384}, "PBEsol": {"a_ang": 5.393}, "RPBE": {"a_ang": 5.475}}, "modulus_under_this_load_from_the_elastic_constants_r2SCAN_GPa": 254, "the_same_from_a_parabola_through_the_path's_first_three_points_r2SCAN_GPa": 262, "structure_r2SCAN": {"cell_ang": [[-1.903, -1.099, 3.108], [1.903, -1.099, 3.108], [0.0, 2.198, 3.108]], "atoms_ang": ["Ni 0.000 0.000 0.000", "Si 0.000 0.000 2.331", "Si 0.000 0.000 6.994"]}}, "path_r2SCAN": {"columns": ["strain_percent", "stress_GPa", "energy_meV_per_atom", "volume_change_percent", "strain_along_x_percent", "strain_along_y_percent", "the_Si–Si_bond_that_stretches_most_ang"], "rows": ["0.0 | 0.0 | 0.0 | 0.0 | 0.0 | 0.0 | 2.692", "1.0 | 2.45 | 1.0 | 0.5 | -0.2 | -0.2 | 2.707", "2.5 | 5.53 | 5.9 | 1.3 | -0.6 | -0.6 | 2.731", "5.0 | 9.37 | 20.9 | 2.3 | -1.3 | -1.3 | 2.779", "7.5 | 12.3 | 42.4 | 3.3 | -2.0 | -2.0 | 2.831", "10.0 | 15.5 | 69.2 | 4.6 | -2.5 | -2.5 | 2.891", "12.5 | 18.3 | 101.8 | 5.9 | -3.0 | -3.0 | 2.955", "15.0 | 19.8 | 138.2 | 7.0 | -3.5 | -3.5 | 3.037", "17.5 | 20.8 | 176.2 | 8.3 | -4.0 | -4.0 | 3.124", "20.0 | 22.4 | 216.3 | 9.6 | -4.4 | -4.4 | 3.195", "22.5 | 23.8 | 258.9 | 10.9 | -4.9 | -4.9 | 3.269", "25.0 | 25.4 | 304.1 | 12.2 | -5.3 | -5.3 | 3.335", "27.5 | 26.6 | 351.5 | 13.5 | -5.7 | -5.7 | 3.391", "30.0 | 26.9 | 399.7 | 14.1 | -6.3 | -6.3 | 3.43", "32.5 | 26.1 | 446.5 | 14.2 | -7.2 | -7.2 | 3.455"]}, "tests_of_stability_r2SCAN": {"columns": ["strain_percent", "lowest_phonon", "stiffness_of_the_softest_long_wave_GPa"], "rows": ["17.5 | 2.40 THz at q = (0.5, 0.5, -0.5) | 18.3", "25.0 | 1.25 THz at q = (0.5, 0.5, -0.5) | 15.6", "27.5 | 0.64i THz at q = (1, 0, 0) | 10.6"]}, "path_PBEsol_strain_percent_and_stress_GPa": "0.0 -0.02; 1.0 2.04; 2.5 4.79; 5.0 8.65; 7.5 10.9; 10.0 14.1; 12.5 17.2; 15.0 19.0; 17.5 20.7; 20.0 22.4; 22.5 24.0; 25.0 25.1; 26.2 25.2; 27.5 25.1; 30.0 24.3", "path_RPBE_strain_percent_and_stress_GPa": "0.0 0.04; 1.0 1.7; 2.5 4.24; 5.0 7.65; 6.2 8.2; 7.5 8.95; 10.0 11.8; 12.5 13.7; 15.0 14.9; 17.5 16.6; 20.0 18.0; 22.5 19.5; 25.0 21.0; 27.5 21.8; 28.6 21.9; 30.0 21.8; 32.5 20.9", "at_the_highest_stress_r2SCAN": {"space_group": "R-3m (166)", "stresses_xx_yy_zz_yz_xz_xy_GPa_tension_positive": [-0.02, -0.02, 26.9, 0.0, 0.0, 0.0], "bonds_in_the_cell_with_their_lengths_unstrained_and_here_ang": ["3 Si–Si: 2.69 to 3.43", "2 Ni–Si: 2.33 to 2.67", "6 Ni–Si: 2.33 to 2.47", "3 Si–Si: 2.69 to 2.43"], "structure": {"cell_ang": [[-1.783, -1.03, 4.041], [1.783, -1.03, 4.041], [0.0, 2.059, 4.041]], "atoms_ang": ["Ni 0.000 0.000 0.000", "Si 0.000 0.000 2.669", "Si 0.000 0.000 9.453"]}}, "run_times": ["r²SCAN relaxation of the crystal, in VASP (3 atoms): 333 s on 16 vCPUs (AMD EPYC).", "r²SCAN relaxations along the path, in VASP, 2 runs (3 atoms): 913 to 1,307 s each on 16 vCPUs (AMD EPYC).", "r²SCAN single point at the peak, and a trial of moments, in VASP (3 atoms): 382 s on 16 vCPUs (AMD EPYC).", "r²SCAN phonons and stiffness of the unstrained crystal, in VASP (24 atoms): 1,979 s on 32 vCPUs (AMD EPYC).", "r²SCAN phonons and stiffness of the strained crystal, in VASP, 3 runs (24 atoms): 3,039 to 4,628 s each on 32 vCPUs (AMD EPYC, Intel Xeon).", "PBEsol relaxation of the crystal, in VASP (3 atoms): 32 s on 16 vCPUs (AMD EPYC).", "PBEsol relaxations along the path, in VASP (3 atoms): 539 s on 16 vCPUs (AMD EPYC).", "RPBE relaxation of the crystal, in VASP (3 atoms): 24 s on 16 vCPUs (AMD EPYC).", "RPBE relaxations along the path, in VASP (3 atoms): 917 s on 16 vCPUs (AMD EPYC)."]}